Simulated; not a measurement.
{"material": "I4/mmm Ca₄P₂O(110) on P-3m1 SrZn₂As₂(10-11)", "family": "junctions of semiconductors and insulators", "design": {"substrate": "SrZn2As2", "film": "Ca4P2O", "fit": 1}, "method": "One abrupt interface between two stoichiometric slabs in vacuum, at 0 K, with the film strained to the substrate. Indices are on the axes of each space group's standard setting. Each crystal was relaxed beforehand in r²SCAN+rVV10 in VASP. The learned potential PET-MAD ranked its faces and endings, and with D3 chose the arrangement, and but for magnetic metals and some other magnets set the film's thinning and inner displacements and each slab's far face, which DFT holds as they are. r²SCAN+rVV10 in our DFT code (PAW, 480 eV, dipole correction) relaxed up to 6 Å on each side of the interface, and the same atoms of each slab alone, for up to three pairs of endings. The values are those of the pair with the highest work of separation less the cost of its two cuts, which is the potential's less what the bare slabs gain in DFT. Band edges are those of the unstrained bulk crystals in HSE06, plus any spin–orbit shift from r²SCAN in VASP, lined up by the atoms' potentials in each slab's middle, and followed to the interface along any field there.", "check_against_measurements": {"summary": "The valence offsets were compared with published measurements on 103 pairs, whatever face was measured, and the conduction offsets on 40, many of them derived from measured gaps. They were 0.91 and 0.93 eV off (root mean square). Half of the valence offsets were within 0.38 eV, but 19 missed by over 1 eV, and the worst by 3.9 eV. Sorted afterwards, those with a face that is said to be made neutral by a partly filled plane, or with a warning of a field, did no better than predicting no change, and those with a gap of over 6 eV were about 1.2 eV off. The work and the dipole are unchecked. About a fifth of the library was added after this comparison: most of its magnets, ordered alloys and semimetals, every crystal of over 24 atoms, and those with Pr, Nd or a noble gas.", "properties": {"valence offset": {"bar": "missed, with a mean error in a change of 0.92 eV, against a bar of 0.35 and 1.76 for predicting no change", "least_change_taken_as_resolved": "0.95 eV"}, "conduction offset": {"bar": "missed, with a mean error in a change of 0.70 eV, against a bar of 0.35 and 1.42 for predicting no change", "least_change_taken_as_resolved": "0.95 eV"}}}, "known_limit": "Our DFT code often warns that a k-mesh, which is shifted off Γ, lacks the crystal's symmetry. For 107 bulk crystals with that warning, the HSE06 gaps were within 0.1 eV of VASP's. Its effect on the slabs is untested.", "warnings": ["Nothing tests how far the two crystals would react in time, or whether this interface could be grown. Other faces, endings or oxygen contents can give very different values."], "caution": "Some of these results are doubtful; see the notes after them.", "substrate": {"formula": "SrZn2As2", "space_group": "P-3m1", "lattice_lengths_A": [4.202, 4.202, 7.247], "face": "(10-11)", "cells_in_the_ending": 1, "outer_planes_before_relaxing": "Zn, SrAs at 0.9 Å, As at 1.2 Å, Zn at 1.9 Å", "on_the_relaxed_bare_face": "each element's outermost atom lies at a depth of 0.0 Å for Zn, 0.1 Å for As and 0.3 Å for Sr", "hse06_gap_eV": 1.09, "r2scan_rvv10_gap_without_spin_orbit_coupling_eV": 0.73, "spin_orbit_coupling_included": true, "bare_ionisation_energy_eV": 3.84, "bare_electron_affinity_eV": 2.75}, "film": {"formula": "Ca4P2O", "space_group": "I4/mmm", "lattice_lengths_A": [4.483, 4.483, 15.008], "face": "(110)", "cells_in_the_ending": 1, "outer_planes_before_relaxing": "Ca, Ca₂P₂O at 1.6 Å (the cut goes through a plane of Ca₂, and leaves it partly filled, with Ca)", "on_the_relaxed_bare_face": "each element's outermost atom lies at a depth of 0.0 Å for Ca, 1.2 Å for O and 1.4 Å for P", "note": "The lattice lengths are the unstrained crystal's, and the bare levels the strained film's.", "hse06_gap_eV": 2.04, "r2scan_rvv10_gap_without_spin_orbit_coupling_eV": 1.58, "spin_orbit_coupling_included": false, "bare_ionisation_energy_eV": 2.95, "bare_electron_affinity_eV": 0.91}, "fit": "2 cells of Ca₄P₂O(110) on 3 of SrZn₂As₂(10-11), with [1-1-1] along [2-1-1-3], in 102.2 Å² and 189 atoms; the film is strained by +4.7% and +2.6% in the plane and −2.0% along its normal", "values": {"valence_offset_eV": -0.82, "conduction_offset_eV": 0.13, "work_of_separation_J_per_m2": 1.04, "shortest_distance_across_A": 2.33, "interface_dipole_eV": -1.72, "alignment": "between types I and II, as the two conduction edges are nearly level"}, "standard_errors": {}, "definitions": {"valence_offset_eV": "The film's valence edge less the substrate's.", "conduction_offset_eV": "The film's conduction edge less the substrate's.", "work_of_separation_J_per_m2": "The energy to part the interface into two relaxed slabs, with the film still strained.", "shortest_distance_across_A": "The shortest distance between an atom of the substrate and one of the film.", "interface_dipole_eV": "How far joining raises the film's levels against the substrate's, from where a common vacuum level puts them."}, "search": ["the learned potential PET-MAD, with D3's dispersion, relaxed 32 placings, and has a work of separation of 1.12 J/m² for this one", "SrZn₂As₂ ends, before relaxing and in one cell of its face, in Zn, SrAs at 0.9 Å, As at 1.2 Å, Zn at 1.9 Å", "Ca₄P₂O ends, before relaxing and in one cell of its face, in Ca, Ca₂P₂O at 1.6 Å (the cut goes through a plane of Ca₂, and leaves it partly filled, with Ca)"], "other_endings": [], "bonding": "shortest distance across 2.33 Å (P–Zn, the film's atom first); contacts within 1.17 times their covalent radii and 0.7 Å of both atoms' shortest: P–Zn 2.0 per nm² at 2.33–2.42 Å, Ca–As 6.8 per nm² at 2.70–3.33 Å, O–Sr 1.0 per nm² at 2.94 Å, Ca–Zn 3.9 per nm² at 2.94–3.11 Å, Ca–Sr 2.0 per nm² at 3.15–3.55 Å, P–Sr 2.0 per nm² at 3.15–3.26 Å", "structure": {"cell_A": [[2.101, 8.109, 0.0], [-12.607, 0.0, 0.0], [0.0, 0.0, 53.76]], "symbols": "Zn As Sr As Zn Zn As Sr As Zn Zn As Sr As Zn Zn As Sr As Zn Zn As Sr As Zn Zn As Sr As Zn Zn As Sr As Zn Zn As Sr As Zn Zn As Sr As Zn Zn As Sr As Zn Zn As Sr As Zn Zn As Sr As Zn Zn As Sr As Zn Zn As Sr As Zn Zn As Sr As Zn Zn As Sr As Zn Zn As Sr As Zn Zn As Sr As Zn Zn As Sr As Zn Zn As Sr As Zn Zn As Sr As Zn Ca Ca Ca P P O Ca Ca Ca Ca P P O Ca Ca Ca Ca P P O Ca Ca Ca Ca P P O Ca Ca Ca Ca P P O Ca Ca Ca Ca P P O Ca Ca Ca Ca P P O Ca Ca Ca Ca P P O Ca Ca Ca Ca P P O Ca Ca Ca Ca P P O Ca Ca Ca Ca P P O Ca Ca Ca Ca P P O Ca", "substrate_atoms": 105, "positions_from_the_learned_potential_A": [[-8.41, 2.88, 6.97], [-6.31, 4.11, 7.13], [-8.41, 6.38, 7.31], [-8.41, 0.54, 7.51], [-6.31, 1.65, 8.43], [-6.3, 4.52, 9.64], [-8.41, 5.74, 10.38], [-6.31, 8.04, 10.61], [-6.31, 2.23, 10.85], [-8.4, 3.44, 11.56], [-8.4, 6.19, 12.89], [-6.3, 7.38, 13.66], [-6.3, 1.58, 13.86], [-8.4, 3.88, 14.06], [-6.3, 5.07, 14.82], [-6.3, 7.83, 16.15], [-6.3, 0.91, 16.91], [-8.4, 3.21, 17.11], [-6.3, 5.51, 17.31], [-8.4, 6.7, 18.07], [-6.3, 1.35, 19.4], [-8.4, 2.54, 20.16], [-6.3, 4.84, 20.36], [-8.4, 7.15, 20.56], [-8.4, 0.23, 21.32], [-8.4, 2.98, 22.65], [-6.31, 4.17, 23.41], [-8.41, 6.49, 23.64], [-8.39, 0.65, 23.8], [-6.34, 1.9, 24.6], [-6.37, 4.65, 25.88], [-8.36, 5.91, 26.84], [-6.12, 7.97, 26.83], [-6.53, 2.34, 27.14], [-8.65, 3.67, 27.92], [-4.21, 2.88, 6.97], [-2.11, 4.11, 7.13], [-4.21, 6.38, 7.31], [-4.21, 0.54, 7.51], [-2.11, 1.65, 8.43], [-2.1, 4.52, 9.64], [-4.2, 5.74, 10.38], [-2.11, 8.04, 10.61], [-2.1, 2.23, 10.85], [-4.2, 3.44, 11.56], [-4.2, 6.19, 12.89], [-2.1, 7.38, 13.66], [-2.1, 1.58, 13.86], [-4.2, 3.88, 14.06], [-2.1, 5.07, 14.82], [-2.1, 7.83, 16.15], [-2.1, 0.91, 16.91], [-4.2, 3.21, 17.11], [-2.1, 5.51, 17.31], [-4.2, 6.7, 18.07], [-2.1, 1.35, 19.4], [-4.2, 2.54, 20.16], [-2.1, 4.84, 20.36], [-4.2, 7.15, 20.56], [-4.2, 0.23, 21.32], [-4.2, 2.98, 22.65], [-2.08, 4.17, 23.34], [-4.19, 6.48, 23.57], [-4.23, 0.7, 23.87], [-2.13, 1.88, 24.61], [-2.13, 4.6, 25.71], [-4.15, 5.77, 26.58], [-4.25, 0.14, 27.04], [-2.2, 2.4, 27.13], [-4.73, 3.73, 27.99], [-0.0, 2.88, 6.97], [-10.51, 4.11, 7.13], [-0.01, 6.38, 7.31], [-0.01, 0.54, 7.51], [-10.51, 1.65, 8.43], [-10.5, 4.52, 9.64], [-0.0, 5.74, 10.38], [-10.51, 8.04, 10.61], [-10.51, 2.23, 10.85], [0.0, 3.44, 11.56], [-0.0, 6.19, 12.89], [-10.51, 7.38, 13.66], [-10.51, 1.58, 13.86], [-0.0, 3.88, 14.06], [-10.51, 5.07, 14.82], [-10.51, 7.83, 16.15], [-10.51, 0.91, 16.91], [0.0, 3.21, 17.11], [-10.51, 5.51, 17.31], [0.0, 6.7, 18.07], [-10.51, 1.35, 19.4], [0.0, 2.54, 20.16], [-10.51, 4.84, 20.36], [-0.0, 7.15, 20.56], [0.0, 0.23, 21.32], [-0.0, 2.98, 22.65], [-10.5, 4.24, 23.37], [-0.02, 6.5, 23.64], [-0.04, 0.66, 23.82], [-10.52, 1.85, 24.31], [-10.45, 4.79, 25.85], [0.0, 5.83, 26.78], [-0.06, 0.06, 26.99], [-10.5, 2.38, 26.69], [0.02, 3.41, 27.37], [0.26, 3.14, 46.79], [-10.32, 7.94, 45.24], [-1.81, 8.08, 45.24], [0.73, 5.53, 45.34], [-1.94, 2.08, 45.35], [-10.87, 2.0, 45.59], [-9.3, 0.78, 44.29], [0.65, 2.83, 43.8], [-2.42, 1.9, 42.36], [0.79, 6.03, 42.36], [-2.05, 7.57, 42.36], [-11.99, 0.2, 42.36], [-0.79, 3.93, 42.42], [0.54, 2.91, 40.87], [-9.44, 0.89, 40.87], [-10.28, 7.89, 39.32], [-1.78, 8.08, 39.32], [0.53, 5.56, 39.32], [-2.08, 2.29, 39.31], [-10.76, 1.89, 39.32], [-9.44, 0.88, 37.76], [0.54, 2.91, 37.76], [-2.4, 1.8, 36.21], [0.84, 6.05, 36.21], [-2.1, 7.59, 36.21], [-12.06, 0.26, 36.21], [-0.78, 3.92, 36.21], [0.54, 2.91, 34.66], [-9.44, 0.89, 34.66], [-10.38, 7.93, 33.15], [-1.87, 8.1, 33.11], [0.56, 5.54, 33.16], [-2.01, 2.23, 33.17], [-10.69, 1.95, 33.1], [-9.26, 0.78, 31.79], [0.64, 2.86, 31.4], [-2.3, 1.8, 30.18], [0.75, 5.93, 30.1], [-2.04, 7.65, 30.15], [-12.21, 0.12, 30.22], [-0.71, 4.07, 30.03], [-9.98, 1.2, 29.06], [-5.0, 7.19, 46.79], [-5.07, 3.89, 45.24], [-9.16, 4.02, 45.24], [-6.63, 1.47, 45.34], [-7.2, 6.13, 45.35], [-3.52, 6.06, 45.59], [-1.95, 4.84, 44.29], [-4.6, 6.89, 43.8], [-7.68, 5.95, 42.36], [-6.57, 1.97, 42.36], [-9.41, 3.51, 42.36], [-4.63, 4.25, 42.36], [-6.04, 7.98, 42.42], [-4.72, 6.97, 40.87], [-2.09, 4.94, 40.87], [-5.02, 3.83, 39.32], [-9.14, 4.02, 39.32], [-6.82, 1.5, 39.32], [-7.33, 6.34, 39.31], [-3.4, 5.95, 39.32], [-2.09, 4.94, 37.76], [-4.71, 6.97, 37.76], [-7.65, 5.86, 36.21], [-6.51, 1.99, 36.21], [-9.45, 3.53, 36.21], [-4.7, 4.32, 36.21], [-6.03, 7.98, 36.21], [-4.72, 6.97, 34.66], [-2.09, 4.94, 34.66], [-5.03, 3.9, 33.18], [-9.14, 4.03, 33.18], [-6.78, 1.48, 33.14], [-7.27, 6.3, 33.13], [-3.44, 5.93, 33.08], [-1.98, 4.87, 31.7], [-4.64, 6.81, 31.2], [-7.82, 6.05, 30.08], [-6.41, 1.96, 30.18], [-9.23, 3.56, 30.28], [-4.48, 4.04, 30.29], [-6.32, 7.93, 29.88], [-2.21, 5.08, 28.69]], "relaxed_positions_A": [[-8.41, 2.88, 6.97], [-6.31, 4.11, 7.13], [-8.41, 6.38, 7.31], [-8.41, 0.54, 7.51], [-6.31, 1.65, 8.43], [-6.3, 4.52, 9.64], [-8.41, 5.74, 10.38], [-6.31, 8.04, 10.61], [-6.31, 2.23, 10.85], [-8.4, 3.44, 11.56], [-8.4, 6.19, 12.89], [-6.3, 7.38, 13.66], [-6.3, 1.58, 13.86], [-8.4, 3.88, 14.06], [-6.3, 5.07, 14.82], [-6.3, 7.83, 16.15], [-6.3, 0.91, 16.91], [-8.4, 3.21, 17.11], [-6.3, 5.51, 17.31], [-8.4, 6.7, 18.07], [-6.3, 1.35, 19.4], [-8.4, 2.54, 20.16], [-6.3, 4.84, 20.36], [-8.4, 7.15, 20.56], [-8.4, 0.23, 21.32], [-8.4, 2.98, 22.65], [-6.31, 4.17, 23.4], [-8.4, 6.5, 23.65], [-8.39, 0.65, 23.8], [-6.34, 1.89, 24.61], [-6.36, 4.65, 25.87], [-8.36, 5.9, 26.83], [-6.11, 7.96, 26.92], [-6.51, 2.35, 27.13], [-8.65, 3.66, 27.93], [-4.21, 2.88, 6.97], [-2.11, 4.11, 7.13], [-4.21, 6.38, 7.31], [-4.21, 0.54, 7.51], [-2.11, 1.65, 8.43], [-2.1, 4.52, 9.64], [-4.2, 5.74, 10.38], [-2.11, 8.04, 10.61], [-2.1, 2.23, 10.85], [-4.2, 3.44, 11.56], [-4.2, 6.19, 12.89], [-2.1, 7.38, 13.66], [-2.1, 1.58, 13.86], [-4.2, 3.88, 14.06], [-2.1, 5.07, 14.82], [-2.1, 7.83, 16.15], [-2.1, 0.91, 16.91], [-4.2, 3.21, 17.11], [-2.1, 5.51, 17.31], [-4.2, 6.7, 18.07], [-2.1, 1.35, 19.4], [-4.2, 2.54, 20.16], [-2.1, 4.84, 20.36], [-4.2, 7.15, 20.56], [-4.2, 0.23, 21.32], [-4.2, 2.98, 22.65], [-2.08, 4.16, 23.33], [-4.19, 6.48, 23.58], [-4.23, 0.7, 23.87], [-2.13, 1.87, 24.61], [-2.13, 4.61, 25.72], [-4.15, 5.77, 26.57], [-4.25, 0.15, 27.06], [-2.18, 2.4, 27.12], [-4.7, 3.71, 27.99], [-0.0, 2.88, 6.97], [-10.51, 4.11, 7.13], [-0.01, 6.38, 7.31], [-0.01, 0.54, 7.51], [-10.51, 1.65, 8.43], [-10.5, 4.52, 9.64], [-0.0, 5.74, 10.38], [-10.51, 8.04, 10.61], [-10.51, 2.23, 10.85], [0.0, 3.44, 11.56], [0.0, 6.19, 12.89], [-10.51, 7.38, 13.66], [-10.51, 1.58, 13.86], [0.0, 3.88, 14.06], [-10.51, 5.07, 14.82], [-10.51, 7.83, 16.15], [-10.51, 0.91, 16.91], [0.0, 3.21, 17.11], [-10.51, 5.51, 17.31], [0.0, 6.7, 18.07], [-10.51, 1.35, 19.4], [0.0, 2.54, 20.16], [-10.51, 4.84, 20.36], [0.0, 7.15, 20.56], [0.0, 0.23, 21.32], [0.0, 2.98, 22.65], [-10.5, 4.25, 23.36], [-0.02, 6.5, 23.64], [-0.04, 0.66, 23.81], [-10.52, 1.85, 24.31], [-10.44, 4.78, 25.84], [0.01, 5.83, 26.76], [-0.06, 0.06, 27.01], [-10.49, 2.36, 26.68], [0.04, 3.41, 27.36], [0.26, 3.14, 46.81], [-10.32, 7.94, 45.27], [-1.81, 8.08, 45.26], [0.73, 5.53, 45.37], [-1.94, 2.08, 45.38], [-10.87, 2.0, 45.62], [-9.3, 0.78, 44.32], [0.65, 2.83, 43.83], [-2.42, 1.9, 42.39], [0.79, 6.03, 42.38], [-2.05, 7.57, 42.39], [-11.98, 0.2, 42.39], [-0.78, 3.93, 42.44], [0.54, 2.91, 40.89], [-9.44, 0.89, 40.89], [-10.27, 7.89, 39.34], [-1.78, 8.08, 39.34], [0.53, 5.56, 39.34], [-2.07, 2.29, 39.34], [-10.75, 1.89, 39.34], [-9.44, 0.88, 37.79], [0.54, 2.91, 37.79], [-2.39, 1.8, 36.24], [0.85, 6.05, 36.23], [-2.09, 7.59, 36.24], [-12.05, 0.26, 36.23], [-0.77, 3.92, 36.23], [0.54, 2.91, 34.68], [-9.44, 0.89, 34.68], [-10.39, 7.93, 33.18], [-1.87, 8.11, 33.13], [0.55, 5.53, 33.18], [-1.99, 2.24, 33.18], [-10.67, 1.96, 33.11], [-9.23, 0.78, 31.8], [0.64, 2.88, 31.43], [-2.28, 1.8, 30.2], [0.71, 5.96, 30.15], [-2.03, 7.64, 30.15], [-12.23, 0.12, 30.24], [-0.72, 4.07, 30.04], [-10.04, 1.23, 29.09], [-4.99, 7.19, 46.81], [-5.07, 3.89, 45.27], [-9.16, 4.02, 45.26], [-6.62, 1.47, 45.37], [-7.19, 6.13, 45.38], [-3.51, 6.06, 45.62], [-1.95, 4.84, 44.32], [-4.6, 6.89, 43.83], [-7.67, 5.95, 42.39], [-6.56, 1.97, 42.38], [-9.4, 3.51, 42.39], [-4.63, 4.25, 42.39], [-6.03, 7.98, 42.44], [-4.71, 6.97, 40.89], [-2.08, 4.94, 40.89], [-5.02, 3.83, 39.34], [-9.13, 4.02, 39.34], [-6.82, 1.5, 39.34], [-7.32, 6.34, 39.34], [-3.4, 5.95, 39.34], [-2.08, 4.94, 37.79], [-4.71, 6.97, 37.79], [-7.65, 5.86, 36.24], [-6.5, 1.99, 36.23], [-9.45, 3.53, 36.24], [-4.7, 4.32, 36.23], [-6.03, 7.98, 36.23], [-4.71, 6.97, 34.68], [-2.08, 4.94, 34.68], [-5.04, 3.91, 33.21], [-9.15, 4.04, 33.22], [-6.77, 1.47, 33.15], [-7.26, 6.31, 33.14], [-3.45, 5.92, 33.09], [-1.99, 4.86, 31.72], [-4.65, 6.81, 31.2], [-7.87, 6.08, 30.12], [-6.42, 1.99, 30.2], [-9.2, 3.55, 30.28], [-4.45, 4.04, 30.28], [-6.36, 7.92, 29.85], [-2.21, 5.1, 28.7]], "largest_force_eV_per_A": 0.067}, "notes_on_the_results": {"warnings": ["Ca₄P₂O's bare levels, and so the dipole, are those of its partly filled plane, and may be far from a real surface's. So may the line-up, where the crystals hardly bond."]}, "run_times": ["structure search with the learned potential PET-MAD and D3 (189 atoms): 243 s on 16 vCPUs (Intel Xeon).", "r²SCAN+rVV10 potentials and edges of a bulk crystal in our DFT code, 2 runs (5 to 7 atoms): 5 s each on 16 vCPUs (AMD EPYC).", "HSE06 band edges of a bulk crystal in our DFT code, 2 runs (5 to 7 atoms): 6 to 7 s each on 16 vCPUs (AMD EPYC).", "r²SCAN+rVV10 relaxation of a slab in our DFT code, 3 runs (84 to 189 atoms): 96 to 753 s each on 16 vCPUs (Intel Xeon).", "r²SCAN+rVV10 single point of a slab in our DFT code, 3 runs (84 to 189 atoms): 99 to 473 s each on 16 vCPUs (Intel Xeon)."]}